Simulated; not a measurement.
{"formula": "Sr3Zn2Ge3", "space_group": "Cmcm", "property": "plasma frequency and Fermi velocity", "method": {"name": "r²SCAN", "program": "The DFT code and BoltzTraP2 26.3.1", "known_error": "In our tests on 28 metals, its plasma frequencies missed the measured ones by 13% in the median and were mostly too high, most of all in the magnets Fe and FeSn, at 1.7 and 2.6 times the measured."}, "notes": ["BoltzTraP2 interpolated the bands from 1725 irreducible k-points. The sums over the Fermi surface are at 300 K, without spin–orbit coupling. The plasma frequency is Drude's, unscreened. All electrons are taken to have one mean free path λ, which isn't calculated. Correlations that make electrons heavier are left out."], "caution": "Some of these results are doubtful; see the notes after them.", "structure": {"cell": {"a": 4.701, "b": 10.881, "c": 15.183}, "sites": [["Sr", "4c", 0, 0.1193, 0.25], ["Sr", "8f", 0, 0.4027, 0.1087], ["Zn", "8f", 0, 0.2929, 0.5939], ["Ge", "4c", 0, 0.8145, 0.25], ["Ge", "8f", 0, 0.1125, 0.033]], "relaxed_in": "r²SCAN", "starting_structure": "a guess, made by putting other elements into a known structure and scaling its cell"}, "values": {"plasma_frequency_eV": 0.96, "rms_fermi_velocity_1e5_m_per_s": 4.49, "resistivity_times_mean_free_path_1e-16_ohm_m2": 276, "lowest_plasma_frequency_eV": 0.6, "highest_plasma_frequency_eV": 1.35, "resistivity_times_mean_free_path_along_best_axis_1e-16_ohm_m2": 155, "resistivity_times_mean_free_path_along_worst_axis_1e-16_ohm_m2": 571}, "ground_state": {"method": "r²SCAN", "program": "dft", "energy_above_hull_meV_per_atom": 79, "magnetic_order": "none"}, "notes_on_the_results": {"notes": ["The plasma frequency is 1.35 eV along a, 0.75 along b and 0.60 along c, with a root mean square of 0.96. On their own k-mesh, these sums have 0.042 states per eV and atom at the Fermi level.", "The resistivity times λ is 155 × 10⁻¹⁶ Ω m² along a, 376 along b and 571 along c, with a harmonic mean of 276.", "In this method it has few carriers, whose number rests on a slight overlap of the bands, so these figures are only rough."]}, "run_times": {"this_property": ["r²SCAN single point with band energies, 9 runs (16 atoms, 120 k-points): from 22 s (bands at 50 k-points) to 3.2 min (bands at 1,725 k-points) on 16 vCPUs (Intel Xeon), summing to 9.3 min.", "BoltzTraP2, band interpolation and Boltzmann transport, 5 runs (16 atoms): from 3 s (5 bands, 50 irreducible k-points) to 20 s (6 bands, 1,725 irreducible k-points) on 4 vCPUs (AMD EPYC), summing to 35 s.", "Together these used 2.5 vCPU-hours."]}}